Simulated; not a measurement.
{"property": "local vibrational modes of a defect", "host": "bixbyite Sc₂O₃", "formula": "Sc2O3", "defect": "N on a site of O", "symbol": "N_O", "charge": "+2", "space_group_of_the_host": "Ia-3", "series": ["Local modes of an atom on a site of O in bixbyite Sc₂O₃", "Local modes of N_O in bixbyite Sc₂O₃, by charge", "Local modes of N_O(+2) across hosts"], "method": "Every value is calculated by DFT, and not measured, in the plane-wave PAW program VASP 6.6.1, and is in the meta-GGA r²SCAN unless it's under another method's name. The cell has 80 sites, on the lattice of r²SCAN in our DFT code, with one mean-value k-point, a cutoff of 500 eV and the PAW files N_GW_new, O_GW_new and Sc_sv_GW. Its charge has a uniform background, and its forces no correction for that. Each run began with a rough one in PBEsol, from neutral atoms, whose mismatch in charge can set off a BRMIX warning there. The form and spin that it starts from were the lowest at this charge in HSE06, in a search of many sites, shapes and spins in our DFT code, on an earlier build, in which this charge is stable for some Fermi levels. That leaves out states whose carrier spreads into the host's bands. Such a search misses a lower form in about 4% of cases. r²SCAN relaxed that start, and moved the light atom (N#1) by ±0.02 Å along three axes. The other force constants began as the perfect supercell's in r²SCAN, with guessed springs for new bonds. Those that a local mode needs were then calculated, by further moves along it, until at least 95% of it lay along calculated moves. That analysis is by our own code. To compare methods, the screened hybrid HSE06 and the GGAs PBEsol and RPBE were each set to relax the defect in that cell, and to move it there along the highest of those modes, up to three (only the highest of a degenerate set), allowing for a small change in their shape. All keep that one lattice. Each method's own would change its values. There is no dispersion term, spin–orbit coupling, temperature or zero-point expansion of the lattice.", "lab_check": "For modes of heavier atoms, r²SCAN passed a check against 45 measured lines in semiconductors, with none in an oxide. It found no mode for one. Its harmonic values of the rest were 2.0% off on average and 9% at worst, and its changes between defects in one host were 8% off, with the right sign in 269 of the 270 that were over 3%. HSE06 was about 2% off, and PBEsol and RPBE 3 to 4% too low. Over both H and heavier atoms, 45 isotope shifts were 4.6% off. Most of the measured lines were read in abstracts, reviews and tables, and no mode in a gap of the host's bands was among them.", "known_error": "In 95 defects in oxides, nitrides and other crystals with wide gaps, a cell of about twice this size changed local modes by 0.5% on average and 2.6% at most, but for one that relaxed otherwise. A 2×2×2 k-mesh changed those of about 120 defects by 0.2% on average and 3% at most. Harder PAW files at 950 eV changed 115 defects' modes by 0.5% on average and 7% at most. Moving every atom changed three defects' by at most 0.2%. A mode near a band's edge can count as local in one cell and not in another, and one can be missed if it's weakly localised, above all in a gap, or if it lies mostly on a displaced neighbour. Under 1,000 cm⁻¹ HSE06's values, which come from its forces, are now and then rough. ", "definitions": "A local mode here lies outside the perfect crystal's phonon bands (over 1% above their top, or in a gap and 2.5% clear of them), and has at least 30% of its kinetic energy on the light atoms and their neighbours. The defect's other atoms may have modes of their own, which are given apart, and only where they were calculated and lie over 2% above the bands. The point group is that of the atoms within about 3 Å of the defect, to 0.05 Å. Modes that it makes degenerate are given as one, at their mean, since the cell's shape and its k-points can split them, and can lower the point group too. Wavenumbers are harmonic unless they're called anharmonic, and are for each element's commonest isotope. Whether a mode shows in infrared absorption or Raman scattering isn't calculated. A light atom's force constants and own wavenumbers are with every other atom held, along its three principal axes, and aren't lines of a spectrum. Its quartiles are those of the wavenumbers among which its kinetic energy along that axis is shared once all atoms move. Inside the host's bands these are rough, since they rest mostly on the perfect crystal's force constants, and are no sharp lines. A small v is a vacancy.", "structure_in_r²SCAN": {"shape": "One N lies 0.76 Å from a 4-fold site of O, with 1 O at 1.38 Å and 3 Sc at 2.11 to 2.42 Å. Of the host's other atoms, these have drawn apart: Sc–O from 2.16 to 3.03 Å.", "point_group": "C1", "atoms_Å": {"N#1": "0.000 0.000 0.000", "O#2": "0.917 1.033 -0.008", "Sc#3": "0.445 0.518 -1.992", "Sc#4": "0.499 -1.998 1.204", "Sc#5": "-2.083 0.233 1.219"}, "largest_force_left_eV/Å": 0.005}, "electrons_in_r²SCAN": {"net_spin_μB": 1, "moments_in_the_atoms'_spheres_μB": {"N#1": 0.5, "O#2": 0.2}, "least_gap_within_one_spin_at_the_k_point_eV": 1.26, "energies_of_other_net_spins_above_it_unrelaxed_eV": {"3 μB": 3.79}}, "top_of_the_host's_phonon_bands_in_r²SCAN": "703 cm⁻¹, from the force constants of a perfect cell of 160 sites. Those lack the long-range field of the longest longitudinal optical waves, which may lie higher, or in a gap. Without that field a gap among the optical bands can also close, and a mode in it then isn't listed.", "local_modes": [{"r²SCAN_wavenumber_cm⁻¹": 1038, "degeneracy": 1, "lies": "48% above the host's phonon bands", "motion": "It mainly stretches O#2–N#1.", "shares_of_its_kinetic_energy": {"N#1": 0.55, "O#2": 0.45}, "moves_for_a_longest_of_1": {"N#1": "-0.66 -0.75 0.09", "O#2": "0.56 0.63 0.06"}, "changes_of_bonds_with_those_moves": {"N#1–O#2": 1.84, "N#1–Sc#3": 0.43, "N#1–Sc#4": -0.55, "N#1–Sc#5": -0.55}, "direction_of_N#1's_move": "6° from a ⟨110⟩ direction", "isotopes_in_r²SCAN": [{"change": "¹⁵N in place of ¹⁴N at N#1", "wavenumber_cm⁻¹": 1019, "shift_cm⁻¹": -18.9}, {"change": "¹⁸O in place of ¹⁶O at O#2", "wavenumber_cm⁻¹": 1012, "shift_cm⁻¹": -26.0}], "by_method_cm⁻¹": {"r²SCAN": 1038, "HSE06": 1120, "PBEsol": 1059, "RPBE": 1027}, "methods'_range_as_%_of_their_mean": 8.8}], "light_atoms_in_r²SCAN": [{"atom": "N#1", "neighbours_Å": {"O#2": 1.381, "Sc#3": 2.105, "Sc#4": 2.386, "Sc#5": 2.425}, "principal_axes": [{"axis": "-0.64 -0.74 0.20", "force_constant_eV/Å²": 32.1, "own_wavenumber_cm⁻¹": 790, "quartiles_cm⁻¹": [190, 1040, 1040]}, {"axis": "0.12 0.16 0.98", "force_constant_eV/Å²": 12.6, "own_wavenumber_cm⁻¹": 495, "quartiles_cm⁻¹": [330, 550, 570]}, {"axis": "-0.76 0.66 -0.01", "force_constant_eV/Å²": 2.78, "own_wavenumber_cm⁻¹": 232, "quartiles_cm⁻¹": [140, 200, 220]}]}], "bonds_by_method_Å": {"N#1–O#2": {"r²SCAN": 1.381, "HSE06": 1.362, "PBEsol": 1.368, "RPBE": 1.385}}, "host_crystal": {"primitive_cell_Å": ["4.9169 4.9169 4.9169", "4.9169 -4.9169 -4.9169", "-4.9169 4.9169 -4.9169"], "supercell_matrices": {"80 sites": [[1, 0, 1], [0, 1, 1], [-1, -1, 0]]}}, "run_times": ["r²SCAN relaxation, force constants and local modes, in VASP, in the small cell (80 atoms): 2,875 s on 16 vCPUs (AMD EPYC).", "HSE06 relaxation and displacements, in VASP, in the small cell (80 atoms): 4,384 s on 32 vCPUs (AMD EPYC).", "PBEsol relaxation and displacements, in VASP, in the small cell (80 atoms): 3,643 s on 16 vCPUs (AMD EPYC).", "RPBE relaxation and displacements, in VASP, in the small cell (80 atoms): 1,069 s on 16 vCPUs (Intel Xeon).", "r²SCAN single point at another spin, in VASP, in the small cell (80 atoms): 340 s on 16 vCPUs (AMD EPYC)."]}